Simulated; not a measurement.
{"formula": "Fr2KInAs2", "space_group": "Ibam", "property": "orbital make-up of the electronic states", "method": {"name": "r²SCAN+rVV10, with Löwdin's projections of the states", "program": "our DFT code", "known_error": "In our tests on 61 crystals, our DFT code and VASP agreed within 0.05 eV on a centre and 1 point on a share nine times in ten, but another choice of orbitals often changes a share by 10 to 60% of itself, and typically moves a centre by 0.1 eV, or by 0.3 for an early metal's d and 0.7 for a metal's p."}, "notes": ["Our DFT code projects the states on free atoms' orbitals, made orthogonal by Löwdin's method, and our own script averages over energy, so counts and shares are approximate.", "A shell's centre is the mean energy of the middle 80% of its filled states, over all its element's atoms, and its marks are the means around their 10% and 90% points. Its count includes its share of the bonds, so a formally empty shell has one too.", "Energies are from the valence-band top, and states are counted down to −17 eV. A shell may have gaps between its marks, so its centre is a mean and needn't be a level. Weight in a distant band can pull a mark far out, and the centre too.", "The shares of the highest filled and the lowest empty state are means over any states that are degenerate with them. Those within 0.3 eV can differ, since a flatter band nearby can outweigh that state.", "These states are calculated without spin–orbit coupling, which would split In 5p.", "The remaining notes are on the crystal's structure and ground state.", "Nearly all the compounds of Fr from which the hull is built are copies of like elements' compounds, so a missing competing phase is likelier than usual."], "caution": "Some of these results are doubtful; see the notes after them.", "values": {"filled_shells": {"K 3p": {"electrons_per_atom": 6.0, "centre_eV": -14.5, "lower_mark_eV": -14.7, "upper_mark_eV": -14.3}, "In 5s": {"electrons_per_atom": 1.1, "centre_eV": -5.15, "lower_mark_eV": -10.4, "upper_mark_eV": -4.0}, "In 5p": {"electrons_per_atom": 1.8, "centre_eV": null, "lower_mark_eV": null, "upper_mark_eV": -1.0}, "As 4s": {"electrons_per_atom": 1.7, "centre_eV": -9.4, "lower_mark_eV": -10.4, "upper_mark_eV": -6.2}, "As 4p": {"electrons_per_atom": 4.3, "centre_eV": -1.09, "lower_mark_eV": -3.6, "upper_mark_eV": -0.2}}, "shares_within_0.3_eV_of_the_valence_band_top_percent": {"As 4p": 91, "In 5p": 1, "the rest": 8}, "shares_within_0.3_eV_of_the_conduction_band_bottom_percent": {"As 4s": 21, "As 4p": 14, "In 5s": 3, "the rest": 62}, "shares_of_the_highest_filled_state_percent": {"As 4p": 94, "the rest": 6}, "shares_of_the_lowest_empty_state_percent": {"As 4s": 24, "As 4p": 5, "In 5s": 3, "the rest": 69}}, "structure": {"cell": {"a": 7.558, "b": 16.446, "c": 7.103}, "sites": [["Fr", "8j", 0.2559, 0.3236, 0], ["K", "4a", 0, 0, 0.25], ["In", "4b", 0.5, 0, 0.25], ["As", "8j", 0.1926, 0.5907, 0]], "relaxed_in": "r²SCAN+rVV10", "starting_structure": "a guess, made by putting other elements into another crystal's structure, with its cell estimated from like compounds, by learned potentials and a fit to DFT's volumes"}, "ground_state": {"method": "r²SCAN+rVV10", "program": "our DFT code", "energy_above_hull_meV_per_atom": 0, "magnetic_order": "none"}, "notes_on_the_results": {"notes": ["Part of In 5p lies far down, among the s bands, which pull its lower mark down to −9.8 eV, and can pull its centre too, which comes out at −3.92 eV, so neither is given as a value.", "The highest energy at which K 3p holds most of the states is −14.52 eV, with no empty range between that and the next filled states.", "The rest of the states lies in shells that aren't named, such as most elements' outer s, or in no orbital, as between the atoms. At the conduction-band bottom it is so large that the named shells are a poor description. Most metals' empty p shells aren't projected on, so their neighbours' counts and shares take in part of that weight.", "The remaining notes are on the crystal's structure and ground state.", "At its size, the gap in r²SCAN+rVV10 is typically 20 to 40% too narrow, by our tests, and can be under half the real one."]}, "run_times": {"this_property": ["Our DFT code, r²SCAN+rVV10 single point with density of states (12 atoms, 5×5×5 k-mesh, 9×9×9 k-mesh for the density of states): 85 s on 16 vCPUs (Intel Xeon)."]}}